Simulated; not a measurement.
{"formula": "Sr6MgRu2O12", "space_group": "C2/m", "property": "orbital make-up of the electronic states", "method": {"name": "r²SCAN, with Löwdin's projections of the states", "program": "our DFT code", "known_error": "In our tests on 61 crystals, our DFT code and VASP agreed within 0.05 eV on a centre and 1 point on a share nine times in ten, but another choice of orbitals often changes a share by 10 to 60% of itself, and typically moves a centre by 0.1 eV, or by 0.3 for an early metal's d and 0.7 for a metal's p."}, "notes": ["Our DFT code projects the states on free atoms' orbitals, made orthogonal by Löwdin's method, and our own script averages over energy, so counts and shares are approximate.", "A shell's centre is the mean energy of the middle 80% of its filled states, over all its element's atoms, and its marks are the means around their 10% and 90% points. Its count includes its share of the bonds, so a formally empty shell has one too.", "What a shell has below the lowest energy that is counted, as in the 2s bands of N, O and F, is left out, so its count can be short.", "Energies are from the valence-band top, and states are counted down to −12 eV. A shell may have gaps between its marks, so its centre is a mean and needn't be a level. Weight in a distant band can pull a mark far out, and the centre too.", "The shares of the highest filled and the lowest empty state are means over any states that are degenerate with them. Those within 0.3 eV can differ, since a flatter band nearby can outweigh that state.", "The rest of the states lies in shells that aren't named, such as most elements' outer s, or in no orbital, as between the atoms. Most metals' empty p shells aren't projected on, so their neighbours' counts and shares take in part of that weight.", "The empty d shell of Sr is projected on for the shares, and not for the counts.", "The d shell of Sr is wide enough to take in part of the neighbours' states, so its weight in the filled states can be too high.", "The remaining notes are on the crystal's structure and ground state.", "r²SCAN can choose the wrong magnetic order, or give one to a crystal that really has none."], "caution": "The crystal's structure or ground state is in some doubt; see the notes after the results.", "values": {"filled_shells": {"Ru 4d": {"electrons_per_atom": 5.6, "centre_eV": -4.29, "lower_mark_eV": -6.5, "upper_mark_eV": -0.3}, "O 2p": {"electrons_per_atom": 5.2, "centre_eV": -2.32, "lower_mark_eV": -5.2, "upper_mark_eV": -0.5}}, "shares_within_0.3_eV_of_the_valence_band_top_percent": {"O 2p": 63, "Ru 4d": 30, "Sr 4d": 5, "the rest": 2}, "shares_within_0.3_eV_of_the_conduction_band_bottom_percent": {"Ru 4d": 60, "O 2p": 33, "Sr 4d": 4, "the rest": 3}, "shares_of_the_highest_filled_state_percent": {"O 2p": 68, "Ru 4d": 28, "Sr 4d": 2, "the rest": 2}, "shares_of_the_lowest_empty_state_percent": {"Ru 4d": 63, "O 2p": 29, "Sr 4d": 4, "the rest": 4}}, "structure": {"cell": {"a": 16.541, "b": 5.516, "c": 6.903, "beta": 113.54}, "sites": [["Sr", "4i", 0.1128, 0, 0.7081], ["Sr", "4i", 0.2084, 0, 0.2913], ["Sr", "4i", 0.4512, 0, 0.7107], ["Mg", "2a", 0, 0, 0], ["Ru", "4i", 0.334, 0, 0.001], ["O", "4e", 0.25, 0.25, 0], ["O", "4i", 0.057, 0, 0.3317], ["O", "4i", 0.281, 0, 0.6839], ["O", "4i", 0.3853, 0, 0.315], ["O", "8j", 0.086, 0.2585, -0.0002]], "relaxed_in": "r²SCAN", "starting_structure": "a guess, made by putting other elements into another crystal's structure, and relaxing or resizing it with learned potentials"}, "ground_state": {"method": "r²SCAN", "program": "our DFT code", "energy_above_hull_meV_per_atom": 0, "magnetic_order": "antiferromagnetic"}, "notes_on_the_results": {"notes": ["The remaining notes are on the crystal's structure and ground state.", "Without a U, the gap in r²SCAN of a compound with moments on an open d shell can be several times too narrow.", "The ground state leaves out spin–orbit coupling, which is strong on Ru, and can change or remove the moments, and with them the order and any gap."]}, "run_times": {"this_property": ["Our DFT code, r²SCAN single point with density of states, 2 runs (21 atoms, 100 k-points, 1,089-point k-mesh for the density of states, spin-polarised): 4.0 to 4.5 min each on 16 vCPUs (AMD EPYC).", "Of these, the runs added for the analysis of the shells (methods run: r²SCAN) used 64 vCPU-minutes.", "Of these, the runs added for the analysis of the band edges (methods run: r²SCAN) used 72 vCPU-minutes.", "A calculation may also rest on runs that weren't added for it."]}}